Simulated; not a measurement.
{"capacitor": "A film of wurtzite Al₀.₆₇Sc₀.₃₃N (0001), 8 cation planes thick, at the polar bulk's lattice, between Pt(111) electrodes, polarised upwards, with one added H atom in the layer of cation plane 7", "model": "It's a periodic stack at 0 K, which starts as one domain with abrupt, coherent interfaces, though the search may move their outermost anions. One slab of the electrode joins the film's top to the next image's bottom, which shorts the capacitor. The cell's area is 55.3 Å², each plane has 6 of the film's cations, and the electrodes are strained onto it. The alloy is one ordered arrangement, with the same composition in every layer, and its rarer cations in zigzag chains of neighbours across the film, so its gap can differ from a random alloy's. Unless a change is named, the film starts stoichiometric, in whole bilayers. Polarisation is counted from the flat, layered form's, so it points to the metal-polar face.", "method": "Plane-wave PAW DFT in VASP 6.6.1 at 520 eV, with 3 irreducible k-points, Gaussian smearing of 0.15 eV and no spin. For each face the learned potential PET-MAD proposed structures, from a basin-hopping search of the registry and the outermost atoms' places, at one orientation of the electrode. Where it found several low ones, they were ranked by three DFT steps each, in a film of 6 cation planes whose middle was held as in the bulk. The whole stack's atoms and its third cell vector were then relaxed in r²SCAN+rVV10, with PET-MAD proposing the steps. Every other method is a single point on that structure. In that relaxed stack PET-MAD tried 24 places for the atom. After three DFT steps its best starts had 0.00 eV and 0.06 eV over the one that was relaxed in r²SCAN+rVV10, as a neutral cell. The defect repeats every 55 Å² (1.8×10¹⁴ cm⁻²), with its nearest image 5.6 Å away. A defect can trade electrons with the electrodes, and a charged one is then a sheet of charge, which can cost more than a dilute one would. The H comes from H₂ at 0 K, with no zero-point energy or correction of the molecule's binding. Where atoms took each other's sites, the defect is given where it ended. The bands' shifts are those of the electrostatic potential at the cations. A barrier is the distance from the Fermi level to the film's band edge, extrapolated to its outermost cations along the straight line of the electrostatic potential at its middle's atoms, whose slope is the field. In a polar (001) fluorite that line is fitted with a tail from each face, which falls to 31% a plane, so its field is the one that the middle would have without the faces' distortions. r²SCAN+rVV10's edges are those of a crystal that repeats the film's middle, on a Γ-centred mesh and without spin–orbit coupling. A layer's offset is null where it lacks a fifth or more of the bulk's anions.", "known_errors": "These energies have no measured values to be checked against. Faces of nearly the same energy can have very different barriers, and the search can miss a lower one. Between HfO₂, Hf₀.₅Zr₀.₅O₂ and ZrO₂ on one electrode, beyond the usual shift between those films, 30% of the barriers differed by over 0.25 eV (14% of their mean), and the worst by 2.5 eV, which can reverse the change on switching. So such a difference may come from the face that was found, and not from the film or electrode.", "numerical_checks": "The relaxation took 4 DFT points, and left a largest force of 0.027 eV/Å. A single point with spin ended with moments of up to 0.15 µB, on Pt, and an energy 0.014 eV a cell lower.", "the_film's_bulk": {"lattice": "stress-free", "atoms_in_its_cell": 12, "that_cell's_r²SCAN+rVV10_edges_A": [5.636, 5.657, 4.96], "angles_deg": [90.0, 90.0, 119.9], "gaps_eV": {"r²SCAN+rVV10": 3.28, "PBEsol": 2.8, "LDA": 2.75, "RPBE": 2.94, "TASK": 3.93, "HSE06": 4.2}, "the_polar_phase's_r²SCAN+rVV10_polarisation_across_the_film_uC_per_cm2": 106.3, "its_PBEsol_optical_permittivity": 5.7}, "the_electrodes": {"crystal": "fcc Pt", "face": "Pt(111)", "r²SCAN+rVV10_bulk_a_b_c_A": [3.935, 3.935, 3.935], "principal_strains_to_fit_the_film_percent": [1.8, 1.3], "atomic_planes": 5, "atoms_in_its_first_plane": {"Pt": 8}}, "energy_to_make_it_eV": {"r²SCAN+rVV10": 0.22, "PBEsol": 0.11, "LDA": -0.03, "RPBE": 0.43, "the_methods_agree_in_sign": "too close to tell", "PBEsol_on_a_finer_k-mesh": 0.13, "r²SCAN+rVV10_with_spin": 0.22}, "without_the_defect": {"outcome": "It stays polar, with 102% of the bulk's polarisation across its middle.", "r²SCAN+rVV10_barriers_at_the_bottom_and_top_eV": {"for_electrons": [1.89, 2.22], "for_holes": [1.45, 1.12]}, "r²SCAN+rVV10_upward_field_MV_per_cm": 1.9}, "r²SCAN+rVV10_surroundings": {"the_moved_or_added_atom": {"height_above_the_bottom_cation_plane_A": 13.9, "its_nearest_atoms_A": "N 1.03; Al 2.10; Al 2.10; Sc 2.18; N 2.37; N 2.37; Al 2.72; Al 2.72", "Bader_charge_e": 0.36}, "electrons_that_the_electrode's_own_atoms_gain_at_the_bottom_and_top_by_Bader": [0.06, 0.34], "cation_planes_from_the_bottom": {"height_A": [0.0, 2.5, 4.97, 7.45, 9.93, 12.38, 14.96, 17.54], "cations'_offset_above_their_layer's_anions_A": [0.42, 0.49, 0.49, 0.49, 0.49, 0.48, 0.58, 0.65], "that_offset_in_the_bulk_A": [0.5, 0.5, 0.5, 0.5, 0.5, 0.5, 0.5, 0.5], "states_at_the_Fermi_level_per_eV_and_cation": [0.02, 0.0027, 0.00033, 7.3e-05, 0.00016, 0.00034, 0.0061, 0.018], "cations'_mean_Bader_charge_e": [2.23, 2.23, 2.23, 2.23, 2.23, 2.23, 2.23, 2.18], "that_offset_without_the_defect_A": [0.44, 0.52, 0.52, 0.51, 0.51, 0.51, 0.51, 0.56], "the_defect's_shift_of_the_bands_against_the_Fermi_level_eV": [-0.09, -0.17, -0.29, -0.42, -0.5, -0.54, -0.64, -0.25]}}, "r²SCAN+rVV10_structure": {"formula": "Sc16N48Al32Pt40H1", "cell_A": [[5.636, 0.0, 0.0], [0.0, 9.81, 0.0], [1.929, -0.541, 31.524]], "only_these_atoms_are_printed": "those within 4.5 Å of the defect", "atoms_x_y_z_A": "N 2.12 0.06 9.64; Al 2.94 1.78 9.96; Al 2.94 8.15 9.96; N 3.02 1.86 11.84; N 3.02 8.07 11.84; N 5.56 0.06 12.00; Sc 2.00 0.06 12.09; Al 4.79 1.74 12.45; Al 4.79 8.18 12.45; Al 1.97 3.28 12.48; Al 1.97 6.64 12.48; H 3.22 0.05 13.90; N 4.74 1.81 14.35; N 4.74 8.11 14.35; N 1.91 6.76 14.36; N 1.91 3.17 14.37; N 2.31 0.06 14.39; Sc 0.15 0.06 14.84; Al 0.14 6.62 14.98; Al 0.13 3.30 14.99; Al 2.98 8.11 15.03; Al 2.99 1.81 15.04; N 3.02 1.80 16.89; N 3.02 8.11 16.89; N 0.02 0.06 16.91; Al 4.84 8.22 17.47; Al 4.83 1.71 17.53; Sc 2.06 0.05 17.65"}, "run_times": ["r²SCAN+rVV10 relaxation of the film's bulk crystal in VASP (12 atoms): 1,844 s on 32 vCPUs (AMD EPYC).", "r²SCAN+rVV10, PBEsol, LDA, RPBE, TASK band edges of the film's bulk crystal in VASP (12 atoms): 82 s on 32 vCPUs (Intel Xeon).", "HSE06 band edges of the film's bulk crystal in VASP (12 atoms): 927 s on 32 vCPUs (AMD EPYC).", "r²SCAN+rVV10 Berry phases and PBEsol optical permittivity of the film's bulk crystal in VASP (12 atoms): 672 s on 32 vCPUs (AMD EPYC).", "r²SCAN+rVV10 relaxation of an electrode's bulk crystal in VASP (4 atoms): 309 s on 16 vCPUs (AMD EPYC).", "r²SCAN+rVV10 relaxation and single points of a molecule in VASP (2 atoms): 117 s on 16 vCPUs (AMD EPYC).", "search for an interface's structure with the learned potential PET-MAD, 2 runs (88 atoms): 387 to 503 s each on 32 vCPUs (AMD EPYC, Intel Xeon).", "first relaxation of a capacitor with the learned potential PET-MAD, 7 runs (112 to 136 atoms): 14 to 24 s each on 8 vCPUs (AMD EPYC).", "r²SCAN+rVV10 relaxation of a capacitor in VASP, with steps from PET-MAD, 9 runs (112 to 137 atoms): 1,285 to 2,728 s each on 32 vCPUs (AMD EPYC, Intel Xeon).", "search for a defect's site with the learned potential PET-MAD (136 atoms): 114 s on 32 vCPUs (Intel Xeon).", "r²SCAN+rVV10 single point of a capacitor in VASP, with Bader charges by critic2, 2 runs (136 to 137 atoms): 836 to 1,056 s each on 32 vCPUs (AMD EPYC, Intel Xeon).", "PBEsol, LDA, RPBE single points of a capacitor in VASP, 2 runs (136 to 137 atoms): 799 to 996 s each on 32 vCPUs (AMD EPYC, Intel Xeon).", "PBEsol single point of a capacitor in VASP, 2 runs (136 to 137 atoms): 1,068 to 1,281 s each on 32 vCPUs (AMD EPYC).", "r²SCAN+rVV10 single point of a capacitor with spin in VASP, 2 runs (136 to 137 atoms): 2,419 to 4,445 s each on 32 vCPUs (Intel Xeon).", "TASK single point of a capacitor in VASP (136 atoms): 928 s on 32 vCPUs (Intel Xeon).", "r²SCAN+rVV10 band edges and Berry phase of a crystal that repeats the film's middle in VASP (12 atoms): 83 s on 32 vCPUs (AMD EPYC)."]}